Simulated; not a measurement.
{"material": "amorphous Ge₃₆As₁₄Se₅₀", "family": "chalcogenide glasses", "design": {"Ge": 36, "As": 14, "Sb": 0, "Si": 0, "Ga": 0, "chalcogens": {"Se": 100}}, "nominal_atomic_percent": {"Ge": 36, "As": 14, "Se": 50.0}, "method": "One small cell of this glass, which a learned potential quenched from the melt. r²SCAN-D3 in the DFT code relaxed the atoms without spin, in a cell whose volume the potential had set, and HSE06 was run on the result. A gap lies between a cell's highest filled and lowest empty levels at Γ. The gap without tail states leaves about four orbitals per hundred atoms out of each band. The formation energy is from the elements' crystals, with no correction. The quench is many orders of magnitude faster than any real melt's, and the glass has no hydrogen or pores, so a deposited film may be denser or lighter. This composition may crystallise or unmix when it is really melted. In tests r²SCAN-D3 lowered the potential's resting cells by 20 to 75 meV/atom, so the potential's structures are approximate.", "check_against_measurements": "None of these values has been checked against measurements.", "atoms_in_the_cell": {"As": 10, "Ge": 28, "Se": 39}, "shows_crystalline_order": false, "formation_energy_ev_per_atom": -0.117, "r2scan_gap_ev": 1.087, "r2scan_gap_without_tail_states_ev": 1.472, "hse06_gap_ev": 1.493, "hse06_gap_without_tail_states_ev": 1.891, "relaxation": {"converged": true, "steps": 8, "energy_change_ev": -2.02, "largest_force_left_ev_per_angstrom": 0.045}, "structure_from_the_learned_potential": {"cubic_cell_side_angstrom": 12.962, "positions_angstrom": {"As": [[11.328, 8.057, 5.641], [3.189, 2.646, 7.092], [7.035, 12.105, 5.507], [8.445, 7.337, 11.582], [3.256, 5.03, 7.958], [4.203, 1.895, 9.229], [3.321, 9.425, 0.004], [6.53, 7.622, 1.867], [3.332, 6.425, 4.196], [9.221, 8.451, 4.308]], "Ge": [[10.445, 10.811, 9.644], [12.162, 1.176, 5.51], [5.681, 8.696, 12.755], [7.436, 9.632, 5.679], [11.681, 12.906, 10.383], [1.765, 8.091, 3.121], [9.356, 5.327, 10.426], [8.617, 12.215, 2.284], [2.001, 1.377, 10.207], [2.192, 7.179, 12.847], [7.089, 10.626, 12.122], [4.758, 5.926, 2.228], [3.858, 11.679, 11.847], [10.047, 5.907, 2.597], [10.328, 3.284, 2.478], [3.953, 2.902, 3.811], [7.959, 10.651, 9.738], [5.088, 12.555, 8.458], [8.504, 2.282, 10.808], [0.551, 1.262, 3.248], [12.947, 9.366, 4.247], [0.153, 10.823, 7.332], [4.82, 8.265, 7.31], [11.436, 10.461, 2.534], [0.829, 9.303, 10.372], [11.676, 1.022, 0.158], [10.655, 4.581, 6.085], [12.027, 3.373, 8.989]], "Se": [[10.072, 2.417, 4.749], [1.048, 11.297, 5.207], [10.091, 3.784, 12.059], [5.896, 12.648, 12.576], [0.656, 3.26, 10.739], [4.017, 10.786, 9.637], [10.355, 1.582, 9.037], [2.128, 0.272, 12.302], [7.431, 12.783, 8.79], [0.407, 7.145, 1.412], [9.282, 1.33, 1.174], [5.731, 3.766, 2.495], [5.396, 8.709, 4.938], [7.722, 4.092, 9.301], [4.707, 11.972, 6.213], [5.201, 2.634, 5.841], [3.186, 9.882, 2.324], [11.328, 8.854, 10.578], [2.968, 0.879, 3.076], [5.343, 5.851, 7.142], [12.866, 12.326, 1.694], [10.089, 11.766, 4.098], [7.948, 6.056, 0.678], [7.355, 8.902, 7.986], [6.415, 12.2, 3.168], [12.064, 5.994, 4.479], [1.097, 8.793, 7.94], [6.106, 7.253, 10.924], [0.645, 12.893, 8.709], [12.669, 2.971, 1.643], [10.732, 10.841, 7.246], [11.235, 5.662, 8.993], [12.884, 3.301, 6.744], [2.087, 4.38, 4.026], [3.604, 5.324, 0.25], [8.997, 10.505, 0.644], [1.399, 6.903, 10.69], [4.089, 4.28, 10.068], [8.42, 6.173, 4.452]]}}, "structure_relaxed_by_dft": {"cubic_cell_side_angstrom": 12.962, "positions_angstrom": {"As": [[11.48, 8.126, 5.633], [3.286, 2.65, 7.227], [7.052, 12.048, 5.444], [8.346, 7.153, 11.616], [3.148, 5.098, 7.991], [4.258, 2.118, 9.432], [3.493, 9.375, 0.004], [6.659, 7.63, 1.843], [3.347, 6.687, 4.318], [9.442, 8.5, 4.19]], "Ge": [[10.449, 10.768, 9.553], [11.931, 1.283, 5.823], [5.821, 8.631, 12.68], [7.721, 9.601, 5.657], [11.685, 12.831, 10.472], [1.726, 8.176, 3.085], [9.202, 5.111, 10.462], [8.615, 12.233, 2.213], [2.047, 1.186, 10.115], [2.189, 7.18, 12.72], [7.116, 10.626, 11.942], [4.73, 6.105, 2.335], [3.82, 11.499, 11.626], [10.125, 5.947, 2.379], [10.212, 3.333, 2.632], [4.01, 3.063, 4.029], [7.966, 10.636, 9.534], [4.79, 12.51, 8.277], [8.449, 2.022, 10.867], [0.452, 1.377, 3.58], [12.92, 9.562, 4.129], [0.267, 10.813, 7.288], [4.953, 8.31, 7.279], [11.594, 10.601, 2.246], [0.67, 9.234, 10.378], [11.644, 1.264, 0.357], [10.555, 4.925, 6.028], [11.881, 3.259, 9.084]], "Se": [[9.94, 2.629, 4.902], [1.199, 11.346, 5.218], [9.934, 3.655, 12.16], [5.798, 12.558, 12.381], [0.5, 2.908, 10.844], [4.078, 10.44, 9.559], [10.272, 1.404, 9.064], [2.085, 0.031, 12.18], [7.263, 12.666, 8.565], [0.397, 7.528, 1.213], [9.044, 1.517, 1.337], [5.7, 3.931, 2.611], [5.839, 8.37, 4.955], [7.593, 3.841, 9.364], [4.797, 11.544, 6.013], [5.306, 2.593, 5.973], [3.266, 9.942, 2.278], [11.167, 8.68, 10.384], [2.86, 1.167, 3.18], [5.23, 5.823, 7.144], [0.085, 12.601, 1.864], [10.148, 11.75, 3.931], [7.852, 5.839, 0.687], [7.531, 8.755, 7.999], [6.444, 11.863, 3.044], [12.178, 6.068, 4.46], [1.158, 8.819, 7.959], [6.074, 7.124, 10.849], [0.476, 12.914, 8.605], [12.574, 3.114, 1.97], [10.855, 10.898, 7.142], [11.233, 5.583, 9.306], [12.879, 3.394, 6.922], [2.201, 4.58, 4.356], [3.546, 5.394, 0.407], [9.157, 10.921, 0.231], [1.508, 6.905, 10.558], [3.756, 4.372, 10.211], [8.604, 6.197, 4.33]]}}, "run_times": ["a learned potential's quench at 0.5 K/ps in LAMMPS, 4 melts to a run, 4 runs (400 atoms): 4,749 to 5,277 s each on 4 vCPUs (Intel Xeon).", "a learned potential's quench of 6 small cells in LAMMPS (82 atoms): 256 s on 4 vCPUs (AMD EPYC).", "r²SCAN-D3 relaxation, 6 runs (77 to 83 atoms): 59 to 504 s each on 16 vCPUs (AMD EPYC, Intel Xeon).", "r²SCAN-D3 single point, 6 runs (77 to 83 atoms): 10 to 25 s each on 16 vCPUs (AMD EPYC, Intel Xeon).", "HSE06 single point, 6 runs (77 to 83 atoms): 29 to 58 s each on 16 vCPUs (AMD EPYC, Intel Xeon)."]}